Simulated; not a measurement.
{"title": "Diffusion of Ir through θ-TaN, as an interstitial", "series": ["Guests in θ-TaN, between the sites", "Ir in conducting nitrides, between the sites"], "method": "Plane-wave PAW DFT in our DFT code, in a neutral periodic cell of the ideal crystal, of fixed size, at 0 K, with no zero-point energy or spin–orbit coupling. The learned potential PET-OMat-S 1.0 proposed starting structures, and gives none of the values. r²SCAN relaxed them with quicker settings: a 2×2×2 k-mesh, a smearing of 0.2 eV, coarser grids, larger cores for a host's late metals, and plane waves that fade out around 390 eV. r²SCAN's energies are single points at those structures, on a 6×6×6 mesh (interpolated from a coarser one) with that cutoff at 570 eV and a search for lower electronic and magnetic states, and are extrapolated from a smearing of 0.1 eV to none. PBEsol, RPBE and optB86b-vdW gave single points on the coarse mesh, with spin only where r²SCAN has moments and with those structures stretched to each one's own lattice, and take r²SCAN's correction for the mesh. Tantalum has 13 valence electrons.", "search": "The potential found 11 forms and tried 97 paths between them. r²SCAN then made 18 relaxations, screened the saddles that could matter by single points, and made 8 climbing-image elastic bands, from bent starts. No saddle's vibrations were calculated. Forms in which a whole row of Ta has shifted were set aside, with their lower paths, as only a periodic cell has them. The search lets the guest push out a host atom that stays near, but adds no other defect to the ideal crystal. This is diffusion through the perfect lattice, while in a real film grain boundaries are often much faster.", "definitions": "The migration barrier is the highest saddle of the lowest path found on which the guest can travel without end, over the defect's lowest form. The highest saddle over the guest's own element is the solution energy plus the barrier. The guest comes from face-centred cubic Ir. A relaxation volume is by how much the defect would swell the crystal at a fixed shape (which the bulk modulus also assumes), and directions are on the conventional cell's three axes.", "known_errors": "Interstitials' barriers in compounds haven't been checked against measurements. In tests, a final mesh 1.6 times as dense moved 9 barriers by 0.01 eV on average (0.4% of their size, and 0.03 eV at most), and 21 vacancies' formation energies by 0.03 eV on average (1.4% of their size, and 0.13 eV at most). Cells of twice the size moved 14 barriers by 0.09 eV on average (3.0% of their size, and 0.39 eV at most), and 12 vacancies' formation energies by 0.07 eV on average (2.3% of their size, and 0.29 eV at most). VASP in our DFT code's place moved 7 barriers by 0.01 eV on average (0.3% of their size, and 0.02 eV at most), and 4 vacancies' formation energies by 0.01 eV on average (0.3% of their size, and 0.02 eV at most). The search can miss a lower path or form. Of 53 routes that a test searched again, twice as hard and with other potentials, 4 ended with a saddle or a resting form over 0.1 eV lower, and 2 with one that much higher, by up to 23% of the barrier. ", "host": {"name": "θ-TaN", "structure": "WC type", "space_group": "P-6m2 (187)", "r²SCAN lattice constants, Å": [2.936, 2.936, 2.885], "r²SCAN bulk modulus, GPa": 357, "supercell": "128 sites, at least 11.54 Å from their images", "formation energy, eV per atom": {"r²SCAN": -1.33, "PBEsol": -1.33, "RPBE": -0.94, "optB86b-vdW": -1.33}, "r²SCAN mean Bader charges, e": {"Ta": 1.66, "N": -1.66}, "r²SCAN chemical potentials, in eV from the pure elements'": {"Ta-rich": {"Ta": 0.0, "N": -2.65}, "N-rich": {"Ta": -2.65, "N": 0.0}}}, "values": {"migration barrier, eV": {"r²SCAN": 2.25, "PBEsol": 2.15, "RPBE": 2.17, "optB86b-vdW": 2.12}, "solution energy, eV": {"r²SCAN": 12.49, "PBEsol": 12.38, "RPBE": 11.56, "optB86b-vdW": 12.18}, "highest saddle over the guest's own element, eV": {"r²SCAN": 14.74, "PBEsol": 14.53, "RPBE": 13.73, "optB86b-vdW": 14.3}, "directions": "That barrier is for travel within the (0 0 1) plane or any equivalent.", "migration barrier in all three dimensions (an upper bound), eV": {"r²SCAN": 3.86, "PBEsol": 3.78, "RPBE": 3.7, "optB86b-vdW": 3.74}, "agreement": "r²SCAN, PBEsol, RPBE and optB86b-vdW put the migration barrier from 2.12 to 2.25 eV, a spread of 6% of r²SCAN's value."}, "rates": {"about": "Each is log₁₀ of a rate in s⁻¹, as ν exp(−E/kT) with that functional's energy. ν is 4.8 THz, the frequency in a sine-shaped well of the limiting hop's r²SCAN height, length and mass. That leaves out the entropy and the number of equivalent hops, which can add two or more decades, and an error of 0.1 eV is 0.75 decades at 400 °C.", "one interstitial's passages over the highest saddle": {"100 °C": {"r²SCAN": -17.7, "PBEsol": -16.3, "RPBE": -16.6, "optB86b-vdW": -16.0}, "400 °C": {"r²SCAN": -4.2, "PBEsol": -3.4, "RPBE": -3.5, "optB86b-vdW": -3.2}, "800 °C": {"r²SCAN": 2.1, "PBEsol": 2.6, "RPBE": 2.5, "optB86b-vdW": 2.7}}}, "the lowest form, in r²SCAN": {"form": "The guest is on a site of N, 0.07 Å from its centre. An atom of N (2.0 Å from the guest) lies off the sites, 1.89 Å from an atom of Ta.", "guest's nearest atoms' distances, Å": {"N": [2.0], "Ta": [2.37, 2.41, 2.42, 2.44, 2.45, 2.45]}, "guest's Bader charge, e": -1.02, "guest's Bader volume, Å³": 15.7, "guest's moment, μB": 0.0, "relaxation volume, Å³": 27.4, "atoms around the guest (x y z from it, Å)": "N 1.33 -0.78 1.27; Ta -1.63 0.93 1.46; Ta 1.57 0.93 -1.59; Ta -0.03 -1.83 -1.59; Ta -1.60 0.92 -1.60; Ta 1.62 1.08 1.49; Ta -0.14 -1.94 1.48; N -0.13 0.07 3.00; N -0.03 0.01 -3.02; N -1.56 2.59 -0.06; N 1.51 2.62 -0.06; N -3.03 0.04 -0.06; N -1.52 -2.63 -0.06; N 3.06 0.08 -0.17; N 1.45 -2.70 -0.17"}, "the highest saddle, in r²SCAN": {"on a hop in which": "an atom of N moves 1.64 Å and the guest moves 1.5 Å", "guest's nearest atoms' distances, Å": {"N": [1.98, 2.13, 2.5], "Ta": [2.23, 2.35, 2.41, 2.51]}, "guest's Bader charge, e": -0.81, "guest's Bader volume, Å³": 15.4, "guest's moment, μB": 0.0, "relaxation volume, Å³": 26.0, "atoms around the guest (x y z from it, Å)": "N 1.23 -1.51 0.35; N -1.31 1.66 -0.25; Ta -1.61 -0.18 1.53; Ta -1.44 -0.12 -1.85; Ta 2.00 0.08 1.34; N 1.83 1.69 -0.21; Ta 1.83 -0.10 -1.71; Ta 0.19 2.45 1.23; Ta 0.21 2.44 -1.66; Ta 0.04 -2.69 1.32; N -2.84 -0.97 -0.17; N 0.08 -1.02 2.85; Ta 0.22 -2.61 -1.60; N 0.19 -0.97 -3.12; N -1.32 1.58 2.73; N 3.35 -0.87 -0.28"}, "path": {"about": "Energies here are r²SCAN's with the quicker settings, over form A, which is the lowest with the final ones. These hops can be repeated without end, and each round advances the guest by 2.54 Å along [2 1 0] on average.", "forms": {"A": {"energy, eV": 0.0, "form": "The guest is on a site of N, 0.07 Å from its centre. An atom of N (2.0 Å from the guest) lies off the sites, 1.89 Å from an atom of Ta."}, "B": {"energy, eV": -0.05, "form": "The guest lies off the sites, 1.48 Å from the nearest."}}, "hops": [{"from": "B", "to": "A", "in which": "an atom of N moves 1.64 Å and the guest moves 1.5 Å", "top, eV": 2.21}, {"from": "A", "to": "B", "in which": "an atom of N moves 1.64 Å and the guest moves 1.5 Å", "top, eV": 2.21}, {"from": "B", "to": "B", "in which": "an atom of N moves 1.06 Å", "top, eV": 0.09}]}, "run_times": ["r²SCAN relaxation of the perfect supercell, in our DFT code (128 atoms): 56 s on 16 vCPUs (AMD EPYC).", "r²SCAN single points at the full cutoff, on the fine mesh with a search for lower electronic states, and on the coarse mesh, in our DFT code (128 atoms): 1,435 s on 16 vCPUs (AMD EPYC 9755).", "single points in PBEsol, RPBE, optB86b-vdW, in our DFT code (128 atoms): 325 s on 8 vCPUs (Intel Xeon).", "relaxations of a reference crystal or molecule in each functional, in our DFT code, 8 runs (1 to 2 atoms): 7 to 86 s each on 8 vCPUs (AMD EPYC, Intel Xeon).", "a search for forms and paths with the learned potential PET-OMat-S 1.0, which only proposes structures, 2 runs (129 atoms): 1,097 to 2,128 s each on 8 vCPUs (Intel Xeon).", "a stretch of the search for the lowest path, which is many r²SCAN relaxations and elastic bands, in our DFT code (129 atoms): 570 s on one H100.", "r²SCAN single points at the full cutoff, on the fine mesh with a search for lower electronic states, and on the coarse mesh, in our DFT code, 4 runs (129 atoms): 29 to 49 s each on one H100.", "single points in PBEsol, RPBE, optB86b-vdW, in our DFT code (129 atoms): 49 s on one H100."]}